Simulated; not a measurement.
{"formula": "Cs2TlF5", "space_group": "C2/m", "property": "Bader charges", "method": {"name": "r²SCAN, with Bader's analysis of the density", "program": "our DFT code", "known_error": "In our tests on over 100 crystals, our DFT code's and VASP's mean charges of an element differed by 0.01 e in the median, and by about 0.3 e at most, in perchlorates, where our DFT code's match a calculation with all the electrons."}, "notes": ["A Bader charge is not an oxidation state: in a salt it's usually smaller, and in an alloy it also counts how the atoms share the space.", "Our own script averages the atoms' charges, and gives any maximum of the density on a bond between two like atoms of a non-metal or metalloid to those atoms.", "The values leave out spin–orbit coupling.", "The remaining notes are on the crystal's structure and ground state.", "The gap of a halide in r²SCAN is typically 25 to 35% too narrow, by our tests."], "values": {"mean_charges_e": {"Cs": 0.93, "Tl": 1.9, "F": -0.75}, "mean_basin_volumes_Å3": {"Cs": 34.3, "Tl": 15.1, "F": 16.5}}, "structure": {"cell": {"a": 14.717, "b": 6.436, "c": 8.101, "beta": 119.4}, "sites": [["Cs", "4i", 0.0274, 0, 0.7618], ["Cs", "4i", 0.3278, 0, 0.7205], ["Tl", "4i", 0.3181, 0, 0.2243], ["F", "4e", 0.25, 0.25, 0], ["F", "4i", 0.1678, 0, 0.2081], ["F", "4i", 0.4422, 0, 0.1605], ["F", "8j", 0.1296, 0.2538, 0.5705]], "relaxed_in": "r²SCAN", "starting_structure": "a guess, made by putting other elements into another crystal's structure, and relaxing or resizing it with learned potentials"}, "ground_state": {"method": "r²SCAN", "program": "our DFT code", "energy_above_hull_meV_per_atom": 0, "magnetic_order": "none"}, "notes_on_the_results": {"notes": ["The remaining notes are on the crystal's structure and ground state.", "An estimate puts this formula's other structure higher. It rests on a stored DFT result in ABINIT's r²SCAN, shifted by a fit to the scale of our DFT code's r²SCAN. Only the shift depends on a structure that a learned potential relaxed."]}, "run_times": {"this_property": ["Our DFT code, r²SCAN single point with Bader charges (16 atoms, 120 k-points): 10 s on 16 vCPUs (Intel Xeon)."]}}